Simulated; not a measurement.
{"property": "local vibrational modes of a defect", "host": "monoclinic ZrO₂", "formula": "ZrO2", "defect": "Si on a site of Zr paired with Y on a site of Zr", "symbol": "Si_Zr–Y_Zr", "charge": "-1", "space_group_of_the_host": "P2_1/c", "series": ["Local modes of Si on a site of Zr paired with another defect, in monoclinic ZrO₂", "Local modes of Si_Zr–Y_Zr in monoclinic ZrO₂, by charge", "Local modes of Si_Zr–Y_Zr(-1) across hosts"], "method": "Every value is calculated by DFT, and not measured, in the plane-wave PAW program VASP 6.6.1, and is in the meta-GGA r²SCAN unless it's under another method's name. The cell has 72 sites, on the lattice of r²SCAN in our DFT code, with one mean-value k-point, a cutoff of 500 eV and the PAW files O_GW_new, Si, Y_sv and Zr_sv_GW. Its charge has a uniform background, and its forces no correction for that. Each run began with a rough one in PBEsol, from neutral atoms, whose mismatch in charge can set off a BRMIX warning there. The form and spin that it starts from were the lowest at this charge in HSE06, in a search of many sites, shapes and spins in our DFT code, on an earlier build, in which this charge is stable for some Fermi levels. That leaves out states whose carrier spreads into the host's bands. Such a search misses a lower form in about 4% of cases. r²SCAN relaxed that start, and moved the light atom (Si#1) by ±0.02 Å along three axes. The other force constants began as the perfect supercell's in r²SCAN, with guessed springs for new bonds. Those that a local mode needs were then calculated, by further moves along it, until at least 95% of it lay along calculated moves. That analysis is by our own code. To compare methods, the screened hybrid HSE06 and the GGAs PBEsol and RPBE were each set to relax the defect in that cell, and to move it there along the highest of those modes, up to three (only the highest of a degenerate set), allowing for a small change in their shape. All keep that one lattice. Each method's own would change its values. There is no dispersion term, spin–orbit coupling, temperature or zero-point expansion of the lattice.", "lab_check": "For modes of heavier atoms, r²SCAN passed a check against 45 measured lines in semiconductors, with none in an oxide. It found no mode for one. Its harmonic values of the rest were 2.0% off on average and 9% at worst, and its changes between defects in one host were 8% off, with the right sign in 269 of the 270 that were over 3%. HSE06 was about 2% off, and PBEsol and RPBE 3 to 4% too low. Over both H and heavier atoms, 45 isotope shifts were 4.6% off. Most of the measured lines were read in abstracts, reviews and tables, and no mode in a gap of the host's bands was among them.", "known_error": "In 95 defects in oxides, nitrides and other crystals with wide gaps, a cell of about twice this size changed local modes by 0.5% on average and 2.6% at most, but for one that relaxed otherwise. A 2×2×2 k-mesh changed those of about 120 defects by 0.2% on average and 3% at most. Harder PAW files at 950 eV changed 115 defects' modes by 0.5% on average and 7% at most. Moving every atom changed three defects' by at most 0.2%. A mode near a band's edge can count as local in one cell and not in another, and one can be missed if it's weakly localised, above all in a gap, or if it lies mostly on a displaced neighbour. Under 1,000 cm⁻¹ HSE06's values, which come from its forces, are now and then rough. ", "definitions": "A local mode here lies outside the perfect crystal's phonon bands (over 1% above their top, or in a gap and 2.5% clear of them), and has at least 30% of its kinetic energy on the light atoms and their neighbours. The defect's other atoms may have modes of their own, which are given apart, and only where they were calculated and lie over 2% above the bands. The point group is that of the atoms within about 3 Å of the defect, to 0.05 Å. Modes that it makes degenerate are given as one, at their mean, since the cell's shape and its k-points can split them, and can lower the point group too. Wavenumbers are harmonic unless they're called anharmonic, and are for each element's commonest isotope. Whether a mode shows in infrared absorption or Raman scattering isn't calculated. A light atom's force constants and own wavenumbers are with every other atom held, along its three principal axes, and aren't lines of a spectrum. Its quartiles are those of the wavenumbers among which its kinetic energy along that axis is shared once all atoms move. Inside the host's bands these are rough, since they rest mostly on the perfect crystal's force constants, and are no sharp lines. A small v is a vacancy.", "structure_in_r²SCAN": {"shape": "One Si lies 0.79 Å from a 7-fold site of Zr, with 4 O at 1.64 to 1.69 Å. One Y lies on a 7-fold site of Zr, with 7 O at 2.14 to 2.46 Å. Those two atoms are 3.92 Å apart.", "point_group": "C1", "atoms_Å": {"Si#1": "0.000 0.000 0.000", "O#2": "-0.625 -1.035 1.101", "O#3": "-0.938 1.340 0.056", "O#4": "-0.527 -0.484 -1.498", "O#5": "1.595 -0.451 -0.331", "Y#6": "-2.334 3.039 0.852"}, "largest_force_left_eV/Å": 0.004}, "electrons_in_r²SCAN": {"net_spin_μB": 0, "least_gap_within_one_spin_at_the_k_point_eV": 4.41, "energies_of_other_net_spins_above_it_unrelaxed_eV": {"2 μB": 4.43}}, "top_of_the_host's_phonon_bands_in_r²SCAN": "806 cm⁻¹, from the force constants of a perfect cell of 144 sites. Those lack the long-range field of the longest longitudinal optical waves, which may lie higher, or in a gap. Without that field a gap among the optical bands can also close, and a mode in it then isn't listed.", "local_modes": [{"r²SCAN_wavenumber_cm⁻¹": 919, "degeneracy": 1, "lies": "14% above the host's phonon bands", "shares_of_its_kinetic_energy": {"Si#1": 0.39, "O#3": 0.35, "O#2": 0.15, "O#4": 0.04}, "moves_for_a_longest_of_1": {"Si#1": "0.33 -0.64 0.33", "O#2": "0.21 0.41 -0.46", "O#3": "-0.51 0.85 0.12", "O#4": "-0.08 -0.13 -0.32", "O#5": "-0.20 0.08 -0.01"}, "changes_of_bonds_with_those_moves": {"Si#1–O#2": -1.16, "Si#1–O#3": 1.69, "Si#1–O#4": 0.57, "Si#1–O#5": -0.62}, "isotopes_in_r²SCAN": [{"change": "³⁰Si in place of ²⁸Si at Si#1", "wavenumber_cm⁻¹": 908, "shift_cm⁻¹": -11.8}, {"change": "¹⁸O in place of ¹⁶O at O#3", "wavenumber_cm⁻¹": 912, "shift_cm⁻¹": -7.3}], "by_method_cm⁻¹": {"r²SCAN": 919, "HSE06": 929, "PBEsol": 888, "RPBE": 892}, "methods'_range_as_%_of_their_mean": 4.5}, {"r²SCAN_wavenumber_cm⁻¹": 906, "degeneracy": 1, "lies": "12% above the host's phonon bands", "shares_of_its_kinetic_energy": {"O#2": 0.46, "Si#1": 0.27, "O#3": 0.19}, "moves_for_a_longest_of_1": {"Si#1": "0.42 -0.02 -0.41", "O#2": "-0.35 -0.63 0.69", "O#3": "-0.34 0.55 0.07", "O#5": "-0.16 0.03 0.03"}, "changes_of_bonds_with_those_moves": {"Si#1–O#2": 1.42, "Si#1–O#3": 0.91, "Si#1–O#4": -0.25, "Si#1–O#5": -0.65}, "isotopes_in_r²SCAN": [{"change": "³⁰Si in place of ²⁸Si at Si#1", "wavenumber_cm⁻¹": 898, "shift_cm⁻¹": -7.9}, {"change": "¹⁸O in place of ¹⁶O at O#2", "wavenumber_cm⁻¹": 880, "shift_cm⁻¹": -25.3}], "by_method_cm⁻¹": {"r²SCAN": 906, "HSE06": 917, "PBEsol": 875, "RPBE": 873}, "methods'_range_as_%_of_their_mean": 4.9}, {"r²SCAN_wavenumber_cm⁻¹": 853, "degeneracy": 1, "lies": "6% above the host's phonon bands, but so near them that the longest longitudinal optical waves, which the cell lacks, may reach it", "motion": "It mainly stretches O#4–Si#1.", "shares_of_its_kinetic_energy": {"O#4": 0.61, "Si#1": 0.21, "O#5": 0.07, "O#2": 0.06}, "moves_for_a_longest_of_1": {"Si#1": "0.00 0.28 0.34", "O#2": "-0.11 -0.22 0.21", "O#4": "-0.24 -0.39 -0.89", "O#5": "0.32 -0.10 -0.03"}, "changes_of_bonds_with_those_moves": {"Si#1–O#2": 0.26, "Si#1–O#3": -0.2, "Si#1–O#4": 1.38, "Si#1–O#5": 0.47}, "isotopes_in_r²SCAN": [{"change": "³⁰Si in place of ²⁸Si at Si#1", "wavenumber_cm⁻¹": 847, "shift_cm⁻¹": -6.1}, {"change": "¹⁸O in place of ¹⁶O at O#4", "wavenumber_cm⁻¹": 824, "shift_cm⁻¹": -29.2}], "by_method_cm⁻¹": {"r²SCAN": 853, "HSE06": 866, "PBEsol": 823, "RPBE": 819}, "methods'_range_as_%_of_their_mean": 5.5}], "light_atoms_in_r²SCAN": [{"atom": "Si#1", "neighbours_Å": {"O#2": 1.635, "O#3": 1.637, "O#4": 1.66, "O#5": 1.691}, "principal_axes": [{"axis": "0.66 -0.74 0.13", "force_constant_eV/Å²": 46.5, "own_wavenumber_cm⁻¹": 673, "quartiles_cm⁻¹": [380, 590, 920]}, {"axis": "0.36 0.16 -0.92", "force_constant_eV/Å²": 41.1, "own_wavenumber_cm⁻¹": 632, "quartiles_cm⁻¹": [350, 540, 910]}, {"axis": "-0.66 -0.65 -0.37", "force_constant_eV/Å²": 28.7, "own_wavenumber_cm⁻¹": 528, "quartiles_cm⁻¹": [210, 400, 730]}]}], "bonds_by_method_Å": {"mean from Si#1 to O#2, O#3, O#4 and O#5": {"r²SCAN": 1.656, "HSE06": 1.651, "PBEsol": 1.669, "RPBE": 1.672}}, "host_crystal": {"primitive_cell_Å": ["5.1534 0.0000 -0.0098", "0.0000 5.2249 0.0000", "-0.8617 0.0000 5.2606"], "supercell_matrices": {"72 sites": [[-1, 1, 1], [-1, -1, 1], [1, 0, 2]]}}, "run_times": ["r²SCAN relaxation, force constants and local modes, in VASP, in the small cell (72 atoms): 4,299 s on 16 vCPUs (AMD EPYC).", "HSE06 relaxation and displacements, in VASP, in the small cell (72 atoms): 4,861 s on 32 vCPUs (AMD EPYC).", "PBEsol relaxation and displacements, in VASP, in the small cell (72 atoms): 615 s on 16 vCPUs (Intel Xeon).", "RPBE relaxation and displacements, in VASP, in the small cell (72 atoms): 698 s on 16 vCPUs (Intel Xeon).", "r²SCAN single point at another spin, in VASP, in the small cell (72 atoms): 396 s on 16 vCPUs (AMD EPYC)."]}